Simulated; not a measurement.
{"formula": "Sc7Au2S2", "space_group": "Imm2", "property": "plasma frequency and Fermi velocity", "method": {"name": "r²SCAN", "program": "The DFT code and BoltzTraP2 26.3.1", "known_error": "In our tests on 28 metals, its plasma frequencies missed the measured ones by 13% in the median and were mostly too high, most of all in the magnets Fe and FeSn, at 1.7 and 2.6 times the measured."}, "notes": ["BoltzTraP2 interpolated the bands from 181 irreducible k-points. The sums over the Fermi surface are at 300 K, without spin–orbit coupling. The plasma frequency is Drude's, unscreened. All electrons are taken to have one mean free path λ, which isn't calculated. Correlations that make electrons heavier are left out.", "These are the figures of the magnetic order that is given, and can change much with that order.", "The remaining notes are on the crystal's structure and ground state.", "r²SCAN can give a metal moments that are too large, or that the real one lacks, and can choose the wrong order."], "values": {"plasma_frequency_eV": 2.22, "rms_fermi_velocity_1e5_m_per_s": 2.59, "resistivity_times_mean_free_path_1e-16_ohm_m2": 27.5, "lowest_plasma_frequency_eV": 1.11, "highest_plasma_frequency_eV": 3.44, "resistivity_times_mean_free_path_along_best_axis_1e-16_ohm_m2": 12.0, "resistivity_times_mean_free_path_along_worst_axis_1e-16_ohm_m2": 100, "spin_polarisation_of_current_percent": 9}, "structure": {"cell": {"a": 3.68, "b": 13.841, "c": 8.745}, "sites": [["Sc", "2a", 0, 0, 0], ["Sc", "4d", 0, 0.1098, 0.4], ["Sc", "4d", 0, 0.3214, 0.6195], ["Sc", "4d", 0, 0.3719, 0.2403], ["Au", "4d", 0, 0.236, 0.9147], ["S", "2a", 0, 0, 0.6526], ["S", "2b", 0, 0.5, 0.743]], "relaxed_in": "r²SCAN", "starting_structure": "a guess, made by putting other elements into a structure that a learned potential had relaxed, and scaling its cell"}, "ground_state": {"method": "r²SCAN", "program": "dft", "energy_above_hull_meV_per_atom": 70, "magnetic_order": "ferromagnetic"}, "notes_on_the_results": {"notes": ["The plasma frequency is 3.44 eV along a, 1.33 along b and 1.11 along c, with a root mean square of 2.22.", "The resistivity times λ is 12.0 × 10⁻¹⁶ Ω m² along a, 62.8 along b and 100 along c, with a harmonic mean of 27.5.", "The mean plasma frequency is 1.64 eV for the majority spin and 1.50 eV for the minority spin, which add in squares. In these sums the two spins have 0.38 and 0.18 states per eV and atom, with root-mean-square velocities of 2.33 and 3.07 × 10⁵ m/s. With one relaxation time, the current's spin polarisation is 9%, in favour of the majority spin."]}, "run_times": {"this_property": ["r²SCAN single point with band energies, 3 runs (11 atoms, 432 k-points, spin-polarised): from 41 s (bands at 76 k-points) to 92 s (bands at 320 k-points) on 16 vCPUs (AMD EPYC), summing to 3.1 min.", "BoltzTraP2, band interpolation and Boltzmann transport, 2 runs (11 atoms, 16 bands): 5 s (76 irreducible k-points) and 5 s (181 irreducible k-points) on 4 vCPUs (AMD EPYC).", "Together these used 51 vCPU-minutes."]}}